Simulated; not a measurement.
{"property": "nucleation of a metal on a surface: a small cluster, flat against heaped", "metal": "Pt", "atoms": 5, "substrate": "hydroxylated monoclinic HfO₂(-111), with 2.3 terminal OH and 2.3 bridging OH per nm²", "series": ["Pt clusters on hydroxylated monoclinic HfO₂(-111), with 2.3 terminal OH and 2.3 bridging OH per nm², by the number of atoms", "Clusters of 5 atoms on hydroxylated monoclinic HfO₂(-111), with 2.3 terminal OH and 2.3 bridging OH per nm², by the metal", "Clusters of 5 Pt atoms, by the substrate"], "slab": "The slab was cut from the bulk crystal, with 3 trilayers, of which the lowest is held. Water was split on it, at places that were sought with the learned potential PET-MAD and ranked in r²SCAN+rVV10. Its back has the same ending, which is held too. Its cell has 126 atoms. A terminal OH can lean over to bridge two Hf at almost no change of energy, so an adsorbate can move it. On the like face of ZrO₂ every OH is bridging.", "method": "Plane-wave PAW DFT, with a dipole correction, a 2×2 k-mesh and 0.03 eV of Gaussian smearing, from which the energies are extrapolated to none. r²SCAN+rVV10 (cutoff 570 eV) chose the structures. PBEsol (510 eV) and rev-vdW-DF2 (510 eV) relaxed those again wherever they give a value, with no wider search. All are on r²SCAN+rVV10's lattice. In the DFT code each final energy had a search for lower electronic states with collinear spins, which doesn't try every magnetic order. There is no spin–orbit, zero-point or thermal term, and no vibrations were calculated. The free atom is in each method's lowest state, which needn't be the real atom's.", "search": "The learned potentials PET-MAD-S v1.6.0 and PET-OMat-S v1.0.0 (with D3) and a third one relaxed 526 random, grown and altered starts, and any that split or came within 4.3 Å of its periodic image was dropped. r²SCAN+rVV10 at 450 eV on a 1×1 k-mesh shifted off Γ began to relax 25 of their low structures, and went on with 7, of which 3 had the full settings. A potential also chose some of the relaxations' steps, but every structure here ends on DFT's own forces (at most 0.06 eV/Å, or 0.08 in the other relaxed methods).", "definitions": "A cluster is heaped if an atom sits on top of others, or stands over 1.2 Å above one and clearly further from the slab, so an upright one counts. Any other is called flat, and can be tilted, puckered or even three-dimensional. Either may be a saddle. One under which a bond of the slab has parted counts apart, as reacted. Reactions, alloying and defects weren't searched for. But for their difference, the energies are of the lower of flat and heaped, and a positive binding is a gain.", "known_errors": "This method missed our own marks against measurements. In r²SCAN+rVV10, dimers' binding on metals had a median error of 47% (0.09 eV; always guessing the measured median gives 34%), too strong in 6 of 14, with the right sign in 10 of 11 changes over 0.1 eV. Lone atoms' binding, nearly all on metals, had a median error of 26% (0.53 eV; always guessing the measured median gives 15%), too strong in 21 of 26, with the right sign in 48 of 62 changes over 0.1 eV. Whether the flat cluster of six is the lower gave the observed wetting in 50 of 59 pairs, and wrongly said 'wets' in 9 and 'does not wet' in 0, while guessing that metals alone are wetted gets 50. No nitride, silica or passivated face was among these. A search of twice the effort from another seed, on 25 random pairs of this sort, ended over 0.1 eV lower for 8 of 129 structures and as much higher for 1 (by at most 1.2 eV, or 11% of that one's binding against free atoms). It found 6 forms that the first hadn't, and missed 3. With a denser mesh (and a metal one layer thicker) or a wider sheet, the binding per atom of 12 clusters of four against free atoms moved by at most 0.09 eV (2%). Heaped less flat moved by at most 0.11 eV (10% of its mean size), but for one case whose new search missed the lowest heap, by 2.0 eV.", "doubts": ["Some of these results are doubtful; see the notes after them."], "note": "Its flat form's atoms differ in height by 1.1 Å, so that form isn't a level layer.", "energies_eV": {"heaped less flat, for the whole cluster (positive if flat is lower)": {"r²SCAN+rVV10": -0.07, "rev-vdW-DF2": 0.0}, "binding per atom, against lone adatoms": {"r²SCAN+rVV10": 0.45, "rev-vdW-DF2": 0.44}, "binding of the last atom, against a lone adatom": {"r²SCAN+rVV10": 0.56, "rev-vdW-DF2": 0.62}, "energy per atom over the bulk metal": {"r²SCAN+rVV10": 1.78, "rev-vdW-DF2": 1.71}, "binding per atom, against free atoms": {"r²SCAN+rVV10": 4.33, "rev-vdW-DF2": 4.19}, "binding against two clusters, of 3 and 2 atoms": {"r²SCAN+rVV10": 2.3, "rev-vdW-DF2": 2.34}}, "agreement_on_the_sign": {"heaped less flat, for the whole cluster (positive if flat is lower)": "too close to tell, as a value is within 0.05 eV of zero", "binding per atom, against lone adatoms": "all 2 methods agree"}, "changes_of_form": ["In PBEsol the flat cluster reacted with the surface.", "In PBEsol the heaped cluster reacted with the surface."], "reacted_over_the_lowest_intact_in_r²SCAN+rVV10_eV": 0.07, "structures_in_r²SCAN+rVV10": {"surface_cell_ang": [[11.87, 0.0], [-4.94, 11.03]], "flat": {"shape": "three-dimensional", "raised_atoms": 0, "distances_between_neighbours_ang": [2.46, 2.49, 2.53, 2.54, 2.56, 2.57, 2.62], "each_atom's_nearest_in_the_slab_ang": ["O 3.17, H 3.50", "O 2.11", "O 2.23, H 2.56", "O 2.05", "O 2.10"], "heights_over_the_clean_slab's_highest_atom_but_H_ang": [1.76, 0.61, 0.91, 0.77, 0.93], "largest_move_of_a_slab_atom_but_H_ang": 1.34, "bader_charge_e": -0.2, "atoms'_Hirshfeld_moments_muB": [0.6, 0.4, 0.3, 0.2, 0.4], "moment_of_the_cell_muB": 2.0, "highest_filled_and_lowest_empty_level_on_the_mesh_from_the_vacuum_eV": [-4.79, -4.2], "binding_within_the_cluster_lifted_off_and_frozen_eV": 14.55, "binding_of_that_frozen_cluster_to_the_slab_eV": 7.02, "distance_to_its_periodic_image_ang": 8.0, "atoms_from_its_middle_ang": ["Pt -0.65 0.18 0.77", "Pt -0.46 2.38 -0.39", "Pt 0.96 -1.47 -0.09", "Pt -1.49 -2.09 -0.23", "Pt 1.64 1.00 -0.06"], "nearest_slab_atoms_ang": ["O -2.98 -3.37 -0.79", "O 3.55 0.97 -0.94", "O -2.13 3.57 -0.87", "O 2.01 -2.86 -1.48", "O 0.00 3.71 -2.36", "H 1.71 -3.70 -1.09", "H -2.93 3.10 -0.62", "H -3.07 -4.16 -0.24", "H 4.21 0.57 -0.36", "Hf 0.21 -1.86 -2.59", "Hf 0.45 1.54 -2.79", "O -0.65 -3.88 -2.39", "O -0.79 -0.03 -2.39", "O 1.63 -0.33 -2.89", "H 2.27 3.92 -1.00", "Hf -2.70 -3.37 -2.89", "O 2.43 2.16 -3.02", "H -3.73 0.31 -0.88"]}, "heaped": {"shape": "three-dimensional", "raised_atoms": 1, "distances_between_neighbours_ang": [2.49, 2.5, 2.53, 2.55, 2.55, 2.57, 2.63], "each_atom's_nearest_in_the_slab_ang": ["O 2.10", "O 3.23", "O 2.03", "O 2.13, O 2.19", "O 2.27, H 2.60"], "heights_over_the_clean_slab's_highest_atom_but_H_ang": [0.83, 1.78, 0.7, 0.5, 0.95], "largest_move_of_a_slab_atom_but_H_ang": 1.37, "bader_charge_e": -0.23, "atoms'_Hirshfeld_moments_muB": [0.0, 0.0, 0.0, 0.0, 0.0], "moment_of_the_cell_muB": 0.0, "highest_filled_and_lowest_empty_level_on_the_mesh_from_the_vacuum_eV": [-4.65, -3.95], "binding_within_the_cluster_lifted_off_and_frozen_eV": 14.48, "binding_of_that_frozen_cluster_to_the_slab_eV": 7.15, "distance_to_its_periodic_image_ang": 8.0, "atoms_from_its_middle_ang": ["Pt 1.66 0.84 -0.12", "Pt -0.58 0.23 0.83", "Pt -1.66 -1.83 -0.25", "Pt -0.36 2.36 -0.45", "Pt 0.94 -1.61 0.00"], "nearest_slab_atoms_ang": ["O -2.91 -3.36 -0.75", "O 3.59 0.93 -0.93", "O -2.12 3.50 -0.81", "O 0.04 3.70 -2.14", "O 2.06 -2.98 -1.42", "H -2.80 -4.11 -0.15", "H 4.20 0.50 -0.33", "H -2.88 2.96 -0.58", "H 1.75 -3.83 -1.09", "Hf 0.30 -1.95 -2.52", "Hf 0.56 1.42 -2.78", "H -3.54 0.28 -0.80", "O -0.69 -0.11 -2.39", "O 1.71 -0.42 -2.89", "H 2.36 3.83 -0.95", "O -0.59 -3.97 -2.31", "Hf -2.62 -3.45 -2.86", "O 2.51 2.07 -3.01", "Hf -2.00 3.89 -2.89", "O -3.78 -1.62 -2.82", "O -1.53 1.98 -3.57"]}, "reacted": {"shape": "planar", "distances_between_neighbours_ang": [2.51, 2.52, 2.53, 2.54, 2.55, 2.55, 2.59], "each_atom's_nearest_in_the_slab_ang": ["O 2.09", "O 2.10", "O 2.67", "O 2.08", "O 2.08"], "heights_over_the_clean_slab's_highest_atom_but_H_ang": [0.47, 0.72, 1.04, 0.74, 0.49], "slab_bonds_parted": {"Hf–O": 1}, "largest_move_of_a_slab_atom_but_H_ang": 1.62, "bader_charge_e": -0.27, "atoms'_Hirshfeld_moments_muB": [0.4, 0.5, 0.3, 0.3, 0.2], "moment_of_the_cell_muB": 2.0, "highest_filled_and_lowest_empty_level_on_the_mesh_from_the_vacuum_eV": [-5.04, -4.53], "distance_to_its_periodic_image_ang": 7.6, "atoms_from_its_middle_ang": ["Pt -1.82 0.23 -0.22", "Pt 0.21 1.83 0.03", "Pt 0.49 -0.66 0.35", "Pt 2.52 0.85 0.05", "Pt -1.41 -2.25 -0.21"], "nearest_slab_atoms_ang": ["O 4.46 0.39 -0.54", "O -1.59 -4.31 -0.50", "O -3.59 1.33 -0.31", "O -0.73 3.63 -0.49", "H -0.71 -4.60 -0.23", "H -4.19 0.94 0.34", "H -1.55 3.72 0.01", "H 5.00 -0.09 0.09", "O 0.51 -0.27 -2.29", "Hf 1.67 1.38 -2.53", "Hf -1.49 -3.63 -2.62", "Hf -1.34 -0.28 -3.00", "O 1.26 3.44 -2.15", "O -2.68 -1.78 -2.79", "O 2.86 -0.57 -2.64", "O 3.67 1.93 -2.67", "Hf 1.49 -2.09 -2.33", "O 0.60 -4.08 -2.01"]}}, "lone_adatom": {"binding_against_the_free_atom_eV": {"r²SCAN+rVV10": 3.88, "PBEsol": 4.16, "rev-vdW-DF2": 3.75}, "in_r²SCAN+rVV10": {"each_atom's_nearest_in_the_slab_ang": ["O 2.05, O 2.06"], "heights_over_the_clean_slab's_highest_atom_but_H_ang": [0.0], "largest_move_of_a_slab_atom_but_H_ang": 1.03, "bader_charge_e": -0.07, "atoms'_Hirshfeld_moments_muB": [0.0], "moment_of_the_cell_muB": 0.0, "highest_filled_and_lowest_empty_level_on_the_mesh_from_the_vacuum_eV": [-5.61, -2.11]}}, "free_atom's_unpaired_electrons": {"r²SCAN+rVV10": 2.0, "PBEsol": 2.0, "rev-vdW-DF2": 2.0, "HSE06+D3(BJ)": 2.0}, "bulk_metal_cohesive_energy_eV": {"r²SCAN+rVV10": 6.11, "PBEsol": 6.41, "rev-vdW-DF2": 5.9}, "clean_slab_in_r²SCAN+rVV10": {"band_edges_from_the_vacuum_on_a_2x2_mesh_through_Gamma_eV": [-7.01, -2.15]}, "other_runs": "Those of the lone adatom, the clean slab and the other references are in this pair's record of two atoms, and each smaller cluster's in its own.", "notes_on_the_results": {"doubts": ["With 2 Pt a reacted structure lies lower in r²SCAN+rVV10, so the intact ones that the energies use are only metastable.", "The program questioned the state or energy of the free atom in PBEsol (fractionally_occupied_shell) and the free atom in rev-vdW-DF2 (fractionally_occupied_shell)."]}, "run_times": ["relaxations with a learned potential, and not DFT, 5 runs (131 atoms): 2 to 35 s each on one shared H100.", "search for a cluster's structures on the learned potential PET-MAD-S v1.6.0 (131 atoms): 1,672 s on 8 vCPUs (AMD EPYC).", "search for a cluster's structures on the learned potential PET-OMat-S v1.0.0 (131 atoms): 1,567 s on 8 vCPUs (AMD EPYC).", "r²SCAN+rVV10 points of a first look at a cluster, in the DFT code, 13 runs (131 atoms): 199 to 570 s each on 8 vCPUs (AMD EPYC, AMD EPYC 9755, Intel Xeon).", "r²SCAN+rVV10 points of a first look at a cluster (first steps chosen on PET-OMat-S v1.0.0, corrected to them), in the DFT code, 7 runs (131 atoms): 298 to 591 s each on 8 vCPUs (AMD EPYC, AMD EPYC 9755, Intel Xeon).", "r²SCAN+rVV10 points of a first look at a cluster (first steps chosen on PET-MAD-S v1.6.0, corrected to them), in the DFT code, 5 runs (131 atoms): 273 to 872 s each on 8 vCPUs (AMD EPYC, AMD EPYC 9755, Intel Xeon).", "r²SCAN+rVV10 points that relax a cluster, in the DFT code, 2 runs (131 atoms): 94 to 243 s each on 8 vCPUs (AMD EPYC).", "r²SCAN+rVV10 points that relax a cluster (first steps chosen on PET-OMat-S v1.0.0, corrected to them), in the DFT code, 4 runs (131 atoms): 399 to 727 s each on 8 vCPUs (AMD EPYC, Intel Xeon).", "r²SCAN+rVV10 points that relax a cluster (first steps chosen on PET-MAD-S v1.6.0, corrected to them), in the DFT code (131 atoms): 173 s on 8 vCPUs (AMD EPYC).", "r²SCAN+rVV10 points that relax a cluster, with the search for lower states (first steps chosen on PET-OMat-S v1.0.0, corrected to them), in the DFT code, 2 runs (131 atoms): 3,819 to 6,704 s each on 16 vCPUs (Intel Xeon).", "r²SCAN+rVV10 points that relax a cluster, with the search for lower states (first steps chosen on PET-MAD-S v1.6.0, corrected to them), in the DFT code (131 atoms): 2,958 s on 16 vCPUs (AMD EPYC).", "PBEsol points that relax a cluster, with the search for lower states (first steps chosen on PET-OMat-S v1.0.0, corrected to them), in the DFT code (131 atoms): 1,465 s on 16 vCPUs (Intel Xeon).", "rev-vdW-DF2 points that relax a cluster, with the search for lower states (first steps chosen on PET-OMat-S v1.0.0, corrected to them), in the DFT code (131 atoms): 1,904 s on 16 vCPUs (AMD EPYC).", "r²SCAN+rVV10 single points of a cluster lifted off its slab, with the search for lower states, in the DFT code, 2 runs (5 atoms): 649 to 843 s each on 8 vCPUs (AMD EPYC 9755, Intel Xeon).", "PBEsol points that relax a cluster, with the search for lower states (first steps chosen on PET-MAD-S v1.6.0, corrected to them), in the DFT code (131 atoms): 1,014 s on 16 vCPUs (Intel Xeon).", "rev-vdW-DF2 points that relax a cluster, with the search for lower states (first steps chosen on PET-MAD-S v1.6.0, corrected to them), in the DFT code (131 atoms): 373 s on 16 vCPUs (AMD EPYC)."]}